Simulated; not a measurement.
{"series": "Pairs of Sc on a site of Si with a defect between the sites in 4H-SiC, at the charge -2", "what_changes": "the partner", "about": "These values are gathered from the members' own records, and the series may have further members that aren't given here. A pair of members is compared in the methods that have both. The methods disagree on it if two put it in opposite orders, each by more than any stated margin, and it's otherwise too close to tell if one is within that margin. Signs are counted likewise. A percentage is null where the mean size is within the margin. Agreement between methods doesn't show that they're right.", "quantities": [{"quantity": "the relaxation volume with the Fermi level tied to the valence band's edge, in Å³", "methods_and_checks": ["Plane-wave PAW DFT, from supercells' stresses, with each method on its own lattice. Against measurements, and as a share of their mean size, HSE06 missed the volumes of 12 dopants in Si, Ge, GaAs and diamond by 20% on average, the pressure shifts of 16 levels in Si, Ge, GaAs and InP by 19%, and the traceless dipoles of 6 defects in Si and diamond by 26%, with every clear sign right. Most of those levels' shifts are largely the band's own. No other host was checked, and so no oxide or nitride."], "members": [{"member": "an interstitial F", "HSE06": 17.9, "DD-r²SCAN": 18.0, "r²SCAN": 18.0}, {"member": "an interstitial H", "HSE06": 12.6, "DD-r²SCAN": 12.7, "r²SCAN": 12.5}], "agreement": {"margin": 0.7, "all methods": {"on_each_member's_sign": {"agree": 2, "disagree": 0}, "on_each_pair's_order": {"agree": 1, "disagree": 0}}, "DD-r²SCAN against HSE06": {"on_each_member's_sign": {"agree": 2, "disagree": 0}, "on_each_pair's_order": {"agree": 1, "disagree": 0}, "mean_difference": 0.1, "mean_absolute_difference_as_percent_of_the_mean_size": 0.7, "mean_absolute_difference_in_changes_between_members_as_percent_of_their_mean_size": 0.0}, "r²SCAN against HSE06": {"on_each_member's_sign": {"agree": 2, "disagree": 0}, "on_each_pair's_order": {"agree": 1, "disagree": 0}, "mean_difference": 0.0, "mean_absolute_difference_as_percent_of_the_mean_size": 0.7, "mean_absolute_difference_in_changes_between_members_as_percent_of_their_mean_size": 3.8}}}]}